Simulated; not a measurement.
{"material": "P6₃mc BeO(11-20) on Pm-3m Ca₃SnO(110)", "family": "junctions of semiconductors and insulators", "design": {"substrate": "Ca3SnO", "film": "BeO", "fit": 1}, "method": "One abrupt interface between two stoichiometric slabs in vacuum, at 0 K, with the film strained to the substrate. Indices are on the axes of each space group's standard setting. Each crystal was relaxed beforehand in r²SCAN+rVV10 in VASP. The learned potential PET-MAD ranked its faces and endings, and with D3 chose the arrangement, and but for magnetic metals and some other magnets set the film's thinning and inner displacements and each slab's far face, which DFT holds as they are. r²SCAN+rVV10 in our DFT code (PAW, 480 eV, dipole correction) relaxed up to 6 Å on each side of the interface, and the same atoms of each slab alone, for up to three pairs of endings. The values are those of the pair with the highest work of separation less the cost of its two cuts, which is the potential's less what the bare slabs gain in DFT. Band edges are those of the unstrained bulk crystals in HSE06, plus any spin–orbit shift from r²SCAN in VASP, lined up by the atoms' potentials in each slab's middle, and followed to the interface along any field there.", "check_against_measurements": {"summary": "The valence offsets were compared with published measurements on 103 pairs, whatever face was measured, and the conduction offsets on 40, many of them derived from measured gaps. They were 0.91 and 0.93 eV off (root mean square). Half of the valence offsets were within 0.38 eV, but 19 missed by over 1 eV, and the worst by 3.9 eV. Sorted afterwards, those with a face that is said to be made neutral by a partly filled plane, or with a warning of a field, did no better than predicting no change, and those with a gap of over 6 eV were about 1.2 eV off. The work and the dipole are unchecked. About a fifth of the library was added after this comparison: most of its magnets, ordered alloys and semimetals, every crystal of over 24 atoms, and those with Pr, Nd or a noble gas.", "properties": {"valence offset": {"bar": "missed, with a mean error in a change of 0.92 eV, against a bar of 0.35 and 1.76 for predicting no change", "least_change_taken_as_resolved": "0.95 eV"}, "conduction offset": {"bar": "missed, with a mean error in a change of 0.70 eV, against a bar of 0.35 and 1.42 for predicting no change", "least_change_taken_as_resolved": "0.95 eV"}}}, "warnings": ["Nothing tests how far the two crystals would react in time, or whether this interface could be grown. Other faces, endings or oxygen contents can give very different values."], "caution": "Some of these results are doubtful; see the notes after them.", "substrate": {"formula": "Ca3SnO", "space_group": "Pm-3m", "lattice_lengths_A": [4.809, 4.809, 4.809], "face": "(110)", "cells_in_the_ending": 1, "outer_planes_before_relaxing": "Ca, CaSnO at 1.7 Å (the cut goes through a plane of Ca₂, and leaves it partly filled, with Ca)", "on_the_relaxed_bare_face": "each element's outermost atom lies at a depth of 0.0 Å for Ca, 1.4 Å for O and 1.4 Å for Sn", "hse06_gap_eV": 0.24, "r2scan_rvv10_gap_without_spin_orbit_coupling_eV": 0.12, "spin_orbit_coupling_included": true, "bare_ionisation_energy_eV": 1.86, "bare_electron_affinity_eV": 1.62}, "film": {"formula": "BeO", "space_group": "P6_3mc", "lattice_lengths_A": [2.689, 2.689, 4.366], "face": "(11-20)", "cells_in_the_ending": 1, "outer_planes_before_relaxing": "Be₂O₂, Be₂O₂ at 1.3 Å, Be₂O₂ at 2.7 Å", "on_the_relaxed_bare_face": "each element's outermost atom lies at a depth of 0.0 Å for O and 0.2 Å for Be", "note": "The lattice lengths are the unstrained crystal's, and the bare levels the strained film's.", "hse06_gap_eV": 9.59, "r2scan_rvv10_gap_without_spin_orbit_coupling_eV": 8.51, "spin_orbit_coupling_included": false, "bare_ionisation_energy_eV": 8.67, "bare_electron_affinity_eV": -0.92}, "fit": "3 cells of BeO(11-20) on 2 of Ca₃SnO(110), with [1-100] along [001], in 65.4 Å² and 214 atoms; the film is strained by +3.8% and +3.3% in the plane and −1.1% along its normal", "values": {"valence_offset_eV": -5.96, "conduction_offset_eV": 3.4, "work_of_separation_J_per_m2": 0.65, "shortest_distance_across_A": 2.45, "interface_dipole_eV": 0.85, "alignment": "straddling (type I), with the lower conduction edge in Ca₃SnO and the higher valence edge in Ca₃SnO"}, "standard_errors": {}, "definitions": {"valence_offset_eV": "The film's valence edge less the substrate's.", "conduction_offset_eV": "The film's conduction edge less the substrate's.", "work_of_separation_J_per_m2": "The energy to part the interface into two relaxed slabs, with the film still strained.", "shortest_distance_across_A": "The shortest distance between an atom of the substrate and one of the film.", "interface_dipole_eV": "How far joining raises the film's levels against the substrate's, from where a common vacuum level puts them."}, "search": ["the learned potential PET-MAD, with D3's dispersion, relaxed 32 placings, and has a work of separation of 0.91 J/m² for this one", "Ca₃SnO ends, before relaxing and in one cell of its face, in Ca, CaSnO at 1.7 Å (the cut goes through a plane of Ca₂, and leaves it partly filled, with Ca)", "BeO ends, before relaxing and in one cell of its face, in Be₂O₂, Be₂O₂ at 1.3 Å, Be₂O₂ at 2.7 Å"], "other_endings": [], "bonding": "shortest distance across 2.45 Å (O–Ca, the film's atom first); contacts within 1.17 times their covalent radii and 0.7 Å of both atoms' shortest: O–Ca 6.1 per nm² at 2.45–2.49 Å, Be–Sn 3.1 per nm² at 2.48 Å, Be–Ca 9.2 per nm² at 2.87–3.14 Å", "structure": {"cell_A": [[4.809, 0.0, 0.0], [0.0, 13.601, 0.0], [0.0, 0.0, 53.76]], "symbols": "Ca Ca Sn O Ca Ca Ca Sn O Ca Ca Ca Sn O Ca Ca Ca Sn O Ca Ca Ca Sn O Ca Ca Ca Sn O Ca Ca Ca Sn O Ca Ca Ca Sn O Ca Ca Ca Sn O Ca Ca Ca Sn O Ca Ca Ca Sn O Ca Ca Ca Sn O Ca Ca Ca Sn O Ca Ca Ca Sn O Ca Be Be O O Be Be O O Be Be O O Be Be O O Be Be O O Be Be O O Be Be O O Be Be O O Be Be O O Be Be O O Be Be O O Be Be O O Be Be O O Be Be O O Be Be O O Be Be O O Be Be O O Be Be O O Be Be O O Be Be O O Be Be O O Be Be O O Be Be O O Be Be O O Be Be O O Be Be O O Be Be O O Be Be O O Be Be O O Be Be O O Be Be O O Be Be O O Be Be O O Be Be O O Be Be O O Be Be O O", "substrate_atoms": 70, "positions_from_the_learned_potential_A": [[2.4, 5.44, 7.23], [4.81, 3.31, 8.54], [4.8, 13.53, 8.63], [2.4, 3.6, 8.58], [2.4, 1.62, 10.07], [2.4, 5.02, 10.41], [4.81, 0.03, 11.97], [4.81, 3.36, 11.99], [2.4, 13.6, 12.0], [2.4, 5.1, 13.66], [2.4, 1.7, 13.66], [0.0, 3.4, 15.36], [0.0, 0.0, 15.36], [2.4, 3.4, 15.36], [2.4, 1.7, 17.06], [2.4, 5.1, 17.06], [0.0, 0.0, 18.76], [0.0, 3.4, 18.76], [2.4, 0.0, 18.76], [2.4, 5.1, 20.46], [2.4, 1.7, 20.46], [0.0, 3.4, 22.16], [0.0, 0.0, 22.16], [2.4, 3.4, 22.16], [2.4, 1.7, 23.86], [2.4, 5.1, 23.86], [0.01, 0.03, 25.56], [0.0, 3.38, 25.52], [2.42, 13.59, 25.5], [2.4, 5.01, 27.15], [2.43, 1.65, 27.45], [0.05, 3.25, 29.2], [0.03, 13.55, 28.78], [2.42, 3.58, 29.0], [2.45, 5.46, 30.31], [2.4, 12.25, 7.23], [4.81, 10.11, 8.54], [4.8, 6.73, 8.63], [2.4, 10.4, 8.58], [2.4, 8.42, 10.07], [2.4, 11.82, 10.41], [4.81, 6.83, 11.97], [4.81, 10.16, 11.99], [2.4, 6.8, 12.0], [2.4, 11.9, 13.66], [2.4, 8.5, 13.66], [0.0, 10.2, 15.36], [0.0, 6.8, 15.36], [2.4, 10.2, 15.36], [2.4, 8.5, 17.06], [2.4, 11.9, 17.06], [0.0, 6.8, 18.76], [0.0, 10.2, 18.76], [2.4, 6.8, 18.76], [2.4, 11.9, 20.46], [2.4, 8.5, 20.46], [0.0, 10.2, 22.16], [0.0, 6.8, 22.16], [2.4, 10.2, 22.16], [2.4, 8.5, 23.86], [2.4, 11.9, 23.86], [4.8, 6.83, 25.56], [4.8, 10.18, 25.52], [2.39, 6.79, 25.49], [2.41, 11.82, 27.15], [2.38, 8.45, 27.45], [4.76, 10.06, 29.19], [4.77, 6.75, 28.77], [2.38, 10.38, 28.99], [2.35, 12.26, 30.32], [3.0, 9.66, 46.36], [1.77, 11.92, 46.36], [3.12, 11.18, 46.53], [1.66, 13.45, 46.53], [0.77, 9.53, 45.33], [4.0, 11.8, 45.33], [0.77, 11.24, 45.3], [4.01, 13.51, 45.3], [3.19, 9.54, 43.92], [1.59, 11.8, 43.92], [3.18, 11.24, 43.94], [1.59, 13.51, 43.94], [0.79, 9.53, 42.62], [3.99, 11.8, 42.62], [0.77, 11.24, 42.62], [4.0, 13.51, 42.62], [3.19, 9.53, 41.29], [1.59, 11.8, 41.29], [3.18, 11.24, 41.29], [1.6, 13.51, 41.29], [0.79, 9.53, 39.97], [3.99, 11.8, 39.97], [0.77, 11.24, 39.97], [4.0, 13.51, 39.97], [3.19, 9.53, 38.64], [1.59, 11.8, 38.64], [3.18, 11.24, 38.64], [1.6, 13.51, 38.64], [0.79, 9.53, 37.31], [3.99, 11.8, 37.31], [0.77, 11.24, 37.31], [4.0, 13.51, 37.31], [3.2, 9.53, 36.01], [1.59, 11.81, 36.02], [3.18, 11.23, 35.97], [1.59, 13.5, 35.94], [0.81, 9.53, 34.71], [4.0, 11.81, 34.73], [0.79, 11.23, 34.64], [3.98, 13.5, 34.65], [3.24, 9.51, 33.29], [1.64, 11.81, 33.35], [3.22, 11.22, 33.29], [1.55, 13.5, 33.22], [0.68, 9.65, 32.31], [4.29, 11.93, 32.38], [0.81, 11.19, 32.02], [3.98, 13.4, 32.09], [3.0, 5.12, 46.36], [1.77, 7.39, 46.36], [3.12, 6.65, 46.53], [1.66, 8.91, 46.53], [0.77, 4.99, 45.33], [4.0, 7.26, 45.33], [0.77, 6.71, 45.3], [4.01, 8.97, 45.3], [3.19, 5.0, 43.92], [1.59, 7.27, 43.92], [3.18, 6.71, 43.94], [1.59, 8.98, 43.94], [0.79, 5.0, 42.62], [3.99, 7.27, 42.62], [0.77, 6.71, 42.62], [4.0, 8.98, 42.62], [3.19, 5.0, 41.29], [1.59, 7.27, 41.29], [3.18, 6.71, 41.29], [1.6, 8.98, 41.29], [0.79, 5.0, 39.97], [3.99, 7.27, 39.97], [0.77, 6.71, 39.97], [4.0, 8.98, 39.97], [3.19, 5.0, 38.64], [1.59, 7.27, 38.64], [3.18, 6.71, 38.64], [1.6, 8.98, 38.64], [0.79, 5.0, 37.31], [3.99, 7.27, 37.31], [0.77, 6.71, 37.31], [4.0, 8.98, 37.31], [3.18, 5.01, 36.02], [1.59, 7.27, 36.02], [3.18, 6.7, 35.94], [1.62, 8.96, 35.97], [0.77, 5.01, 34.73], [4.02, 7.28, 34.68], [0.8, 6.69, 34.66], [4.04, 8.96, 34.64], [3.13, 5.0, 33.35], [1.64, 7.25, 33.31], [3.22, 6.7, 33.22], [1.67, 8.96, 33.3], [0.49, 5.13, 32.37], [4.25, 7.41, 32.09], [0.79, 6.6, 32.09], [4.15, 8.95, 32.03], [3.0, 0.59, 46.36], [1.77, 2.86, 46.36], [3.12, 2.11, 46.53], [1.66, 4.38, 46.53], [0.77, 0.46, 45.33], [4.0, 2.73, 45.33], [0.77, 2.17, 45.3], [4.01, 4.44, 45.3], [3.19, 0.47, 43.92], [1.59, 2.74, 43.92], [3.18, 2.18, 43.94], [1.59, 4.44, 43.94], [0.79, 0.47, 42.62], [3.99, 2.73, 42.62], [0.77, 2.17, 42.62], [4.0, 4.44, 42.62], [3.19, 0.47, 41.29], [1.59, 2.73, 41.29], [3.18, 2.17, 41.29], [1.6, 4.44, 41.29], [0.79, 0.47, 39.97], [3.99, 2.73, 39.97], [0.77, 2.17, 39.97], [4.0, 4.44, 39.97], [3.19, 0.47, 38.64], [1.59, 2.73, 38.64], [3.18, 2.17, 38.64], [1.6, 4.44, 38.64], [0.79, 0.47, 37.31], [3.99, 2.73, 37.31], [0.77, 2.17, 37.31], [4.0, 4.44, 37.31], [3.18, 0.47, 36.02], [1.57, 2.73, 36.01], [3.16, 2.16, 35.97], [1.6, 4.43, 35.97], [0.75, 0.47, 34.67], [3.96, 2.72, 34.71], [0.73, 2.16, 34.64], [3.99, 4.43, 34.64], [3.13, 0.45, 33.31], [1.53, 2.7, 33.29], [3.1, 2.16, 33.3], [1.56, 4.42, 33.29], [0.52, 0.61, 32.07], [4.09, 2.85, 32.32], [0.62, 2.16, 32.03], [3.96, 4.39, 32.02]], "relaxed_positions_A": [[2.4, 5.44, 7.23], [4.81, 3.31, 8.54], [4.8, 13.53, 8.63], [2.4, 3.6, 8.58], [2.4, 1.62, 10.07], [2.4, 5.02, 10.41], [4.81, 0.03, 11.97], [4.81, 3.36, 11.99], [2.4, 13.6, 12.0], [2.4, 5.1, 13.66], [2.4, 1.7, 13.66], [0.0, 3.4, 15.36], [0.0, 0.0, 15.36], [2.4, 3.4, 15.36], [2.4, 1.7, 17.06], [2.4, 5.1, 17.06], [0.0, 0.0, 18.76], [0.0, 3.4, 18.76], [2.4, 0.0, 18.76], [2.4, 5.1, 20.46], [2.4, 1.7, 20.46], [0.0, 3.4, 22.16], [0.0, 0.0, 22.16], [2.4, 3.4, 22.16], [2.4, 1.7, 23.86], [2.4, 5.1, 23.86], [0.01, 0.06, 25.54], [0.01, 3.41, 25.58], [2.42, 13.63, 25.54], [2.41, 5.07, 27.16], [2.44, 1.74, 27.38], [0.05, 3.31, 29.09], [0.02, 13.6, 28.79], [2.43, 3.63, 28.95], [2.48, 5.48, 30.36], [2.4, 12.25, 7.23], [4.81, 10.11, 8.54], [4.8, 6.73, 8.63], [2.4, 10.4, 8.58], [2.4, 8.42, 10.07], [2.4, 11.82, 10.41], [4.81, 6.83, 11.97], [4.81, 10.16, 11.99], [2.4, 6.8, 12.0], [2.4, 11.9, 13.66], [2.4, 8.5, 13.66], [0.0, 10.2, 15.36], [0.0, 6.8, 15.36], [2.4, 10.2, 15.36], [2.4, 8.5, 17.06], [2.4, 11.9, 17.06], [0.0, 6.8, 18.76], [0.0, 10.2, 18.76], [2.4, 6.8, 18.76], [2.4, 11.9, 20.46], [2.4, 8.5, 20.46], [0.0, 10.2, 22.16], [0.0, 6.8, 22.16], [2.4, 10.2, 22.16], [2.4, 8.5, 23.86], [2.4, 11.9, 23.86], [4.8, 6.86, 25.54], [4.8, 10.21, 25.58], [2.39, 6.83, 25.54], [2.4, 11.88, 27.16], [2.37, 8.54, 27.38], [4.75, 10.11, 29.09], [4.78, 6.8, 28.79], [2.37, 10.43, 28.95], [2.32, 12.28, 30.36], [3.01, 9.44, 46.3], [1.78, 11.7, 46.29], [3.13, 10.96, 46.47], [1.66, 13.23, 46.47], [0.78, 9.31, 45.26], [4.01, 11.58, 45.26], [0.78, 11.02, 45.24], [4.02, 13.29, 45.24], [3.19, 9.32, 43.86], [1.6, 11.59, 43.86], [3.19, 11.02, 43.87], [1.6, 13.29, 43.87], [0.79, 9.31, 42.56], [4.0, 11.58, 42.56], [0.78, 11.02, 42.56], [4.01, 13.29, 42.56], [3.2, 9.31, 41.23], [1.6, 11.58, 41.23], [3.18, 11.02, 41.23], [1.61, 13.29, 41.23], [0.79, 9.31, 39.9], [4.0, 11.58, 39.9], [0.78, 11.02, 39.9], [4.01, 13.29, 39.9], [3.2, 9.31, 38.57], [1.6, 11.58, 38.57], [3.18, 11.02, 38.57], [1.61, 13.29, 38.57], [0.79, 9.31, 37.24], [4.0, 11.58, 37.24], [0.78, 11.02, 37.24], [4.01, 13.29, 37.24], [3.22, 9.3, 35.89], [1.61, 11.6, 35.93], [3.21, 11.02, 35.91], [1.61, 13.29, 35.94], [0.85, 9.32, 34.61], [4.05, 11.59, 34.64], [0.84, 11.02, 34.6], [4.04, 13.29, 34.6], [3.33, 9.28, 33.15], [1.75, 11.65, 33.31], [3.33, 11.04, 33.22], [1.69, 13.24, 33.35], [0.79, 9.56, 32.2], [4.38, 11.84, 32.31], [0.91, 11.09, 31.97], [3.94, 13.27, 31.97], [3.01, 4.9, 46.3], [1.78, 7.17, 46.29], [3.13, 6.43, 46.47], [1.66, 8.69, 46.47], [0.78, 4.77, 45.26], [4.01, 7.04, 45.26], [0.78, 6.49, 45.24], [4.02, 8.75, 45.24], [3.19, 4.78, 43.86], [1.6, 7.05, 43.86], [3.19, 6.49, 43.87], [1.6, 8.76, 43.87], [0.79, 4.78, 42.56], [4.0, 7.05, 42.56], [0.78, 6.49, 42.56], [4.01, 8.76, 42.56], [3.2, 4.78, 41.23], [1.6, 7.05, 41.23], [3.18, 6.49, 41.23], [1.61, 8.76, 41.23], [0.79, 4.78, 39.9], [4.0, 7.05, 39.9], [0.78, 6.49, 39.9], [4.01, 8.76, 39.9], [3.2, 4.78, 38.57], [1.6, 7.05, 38.57], [3.18, 6.49, 38.57], [1.61, 8.76, 38.57], [0.79, 4.78, 37.24], [4.0, 7.05, 37.24], [0.78, 6.49, 37.24], [4.01, 8.76, 37.24], [3.18, 4.8, 35.93], [1.59, 7.04, 35.91], [3.18, 6.49, 35.94], [1.63, 8.75, 35.91], [0.74, 4.79, 34.64], [3.98, 7.03, 34.54], [0.75, 6.49, 34.6], [4.07, 8.76, 34.55], [3.04, 4.85, 33.31], [1.65, 7.06, 33.25], [3.1, 6.44, 33.35], [1.73, 8.8, 33.22], [0.41, 5.04, 32.31], [4.74, 7.48, 31.18], [0.85, 6.47, 31.97], [4.29, 8.85, 31.84], [3.01, 0.37, 46.3], [1.78, 2.64, 46.29], [3.13, 1.89, 46.47], [1.66, 4.16, 46.47], [0.78, 0.24, 45.26], [4.01, 2.51, 45.26], [0.78, 1.95, 45.24], [4.02, 4.22, 45.24], [3.19, 0.25, 43.86], [1.6, 2.52, 43.86], [3.19, 1.96, 43.87], [1.6, 4.22, 43.87], [0.79, 0.25, 42.56], [4.0, 2.51, 42.56], [0.78, 1.96, 42.56], [4.01, 4.22, 42.56], [3.2, 0.25, 41.23], [1.6, 2.51, 41.23], [3.18, 1.96, 41.23], [1.61, 4.22, 41.23], [0.79, 0.25, 39.9], [4.0, 2.51, 39.9], [0.78, 1.96, 39.9], [4.01, 4.22, 39.9], [3.2, 0.25, 38.57], [1.6, 2.51, 38.57], [3.18, 1.96, 38.57], [1.61, 4.22, 38.57], [0.79, 0.25, 37.24], [4.0, 2.51, 37.24], [0.78, 1.96, 37.24], [4.01, 4.22, 37.24], [3.2, 0.24, 35.91], [1.57, 2.5, 35.89], [3.16, 1.95, 35.91], [1.59, 4.22, 35.91], [0.81, 0.23, 34.54], [3.94, 2.52, 34.61], [0.72, 1.96, 34.55], [3.95, 4.21, 34.6], [3.14, 0.26, 33.25], [1.46, 2.48, 33.14], [3.06, 2.0, 33.22], [1.47, 4.24, 33.22], [0.05, 0.68, 31.18], [4.0, 2.75, 32.2], [0.5, 2.05, 31.84], [3.89, 4.29, 31.98]], "largest_force_eV_per_A": 0.067}, "notes_on_the_results": {"warnings": ["Ca₃SnO's bare levels, and so the dipole, are those of its partly filled plane, and may be far from a real surface's. So may the line-up, where the crystals hardly bond.", "r²SCAN all but closes Ca₃SnO's gap, so its edges are less sure."]}, "run_times": ["structure search with the learned potential PET-MAD and D3 (214 atoms): 572 s on 16 vCPUs (AMD EPYC).", "r²SCAN+rVV10 potentials and edges of a bulk crystal in our DFT code, 2 runs (4 to 5 atoms): 3 to 4 s each on 16 vCPUs (AMD EPYC).", "HSE06 band edges of a bulk crystal in our DFT code, 2 runs (4 to 5 atoms): 4 to 8 s each on 16 vCPUs (AMD EPYC).", "r²SCAN+rVV10 relaxation of a slab in our DFT code (214 atoms): 3,558 s on 16 vCPUs (Intel Xeon).", "r²SCAN+rVV10 single point of a slab in our DFT code, 3 runs (70 to 214 atoms): 68 to 255 s each on 16 vCPUs (Intel Xeon).", "r²SCAN+rVV10 relaxation of a slab in our DFT code, 2 runs (70 to 144 atoms): 90 to 94 s each on 16 vCPUs (Intel Xeon)."]}